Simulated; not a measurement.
{"material": "F-43m CdSe(110) on P2₁/c As₂Se₃(010)", "family": "junctions of semiconductors and insulators", "design": {"substrate": "As2Se3", "film": "CdSe F-43m", "fit": 1}, "method": "One abrupt interface between two stoichiometric slabs in vacuum, at 0 K, with the film strained to the substrate. Indices are on the axes of each space group's standard setting. Each crystal was relaxed beforehand in r²SCAN+rVV10 in VASP. The learned potential PET-MAD ranked its faces and endings, and with D3 chose the arrangement, and but for magnetic metals and some other magnets set the film's thinning and inner displacements and each slab's far face, which DFT holds as they are. r²SCAN+rVV10 in our DFT code (PAW, 480 eV, dipole correction) relaxed up to 6 Å on each side of the interface, and the same atoms of each slab alone, for up to three pairs of endings. The values are those of the pair with the highest work of separation less the cost of its two cuts, which is the potential's less what the bare slabs gain in DFT. Band edges are those of the unstrained bulk crystals in HSE06, plus any spin–orbit shift from r²SCAN in VASP, lined up by the atoms' potentials in each slab's middle, and followed to the interface along any field there.", "check_against_measurements": {"summary": "The valence offsets were compared with published measurements on 103 pairs, whatever face was measured, and the conduction offsets on 40, many of them derived from measured gaps. They were 0.91 and 0.93 eV off (root mean square). Half of the valence offsets were within 0.38 eV, but 19 missed by over 1 eV, and the worst by 3.9 eV. Sorted afterwards, those with a face that is said to be made neutral by a partly filled plane, or with a warning of a field, did no better than predicting no change, and those with a gap of over 6 eV were about 1.2 eV off. The work and the dipole are unchecked. About a fifth of the library was added after this comparison: most of its magnets, ordered alloys and semimetals, every crystal of over 24 atoms, and those with Pr, Nd or a noble gas.", "properties": {"valence offset": {"bar": "missed, with a mean error in a change of 0.92 eV, against a bar of 0.35 and 1.76 for predicting no change", "least_change_taken_as_resolved": "0.95 eV"}, "conduction offset": {"bar": "missed, with a mean error in a change of 0.70 eV, against a bar of 0.35 and 1.42 for predicting no change", "least_change_taken_as_resolved": "0.95 eV"}}}, "known_limit": "Our DFT code often warns that a k-mesh, which is shifted off Γ, lacks the crystal's symmetry. For 107 bulk crystals with that warning, the HSE06 gaps were within 0.1 eV of VASP's. Its effect on the slabs is untested.", "warnings": ["Nothing tests how far the two crystals would react in time, or whether this interface could be grown. Other faces, endings or oxygen contents can give very different values."], "substrate": {"formula": "As2Se3", "space_group": "P2_1/c", "lattice_lengths_A": [4.306, 9.982, 12.828], "face": "(010)", "cells_in_the_ending": 1, "outer_planes_before_relaxing": "Se₂, As₂Se at 1.0 Å, As₂Se at 2.2 Å, Se₂ at 3.0 Å", "on_the_relaxed_bare_face": "each element's outermost atom lies at a depth of 0.0 Å for Se and 0.8 Å for As", "hse06_gap_eV": 1.96, "r2scan_rvv10_gap_without_spin_orbit_coupling_eV": 1.47, "spin_orbit_coupling_included": true, "bare_ionisation_energy_eV": 5.66, "bare_electron_affinity_eV": 3.7}, "film": {"formula": "CdSe", "space_group": "F-43m", "lattice_lengths_A": [6.111, 6.111, 6.111], "face": "(110)", "cells_in_the_ending": 1, "outer_planes_before_relaxing": "CdSe, CdSe at 2.2 Å", "on_the_relaxed_bare_face": "each element's outermost atom lies at a depth of 0.0 Å for Se and 0.7 Å for Cd", "note": "The lattice lengths are the unstrained crystal's, and the bare levels the strained film's.", "hse06_gap_eV": 1.39, "r2scan_rvv10_gap_without_spin_orbit_coupling_eV": 1.01, "spin_orbit_coupling_included": true, "bare_ionisation_energy_eV": 6.15, "bare_electron_affinity_eV": 4.76}, "fit": "2 cells of CdSe(110) on 1 of As₂Se₃(010), with [1-10] along [100], in 52.2 Å² and 94 atoms; the film is strained by −0.1% and −1.1% in the plane and +0.6% along its normal", "values": {"valence_offset_eV": -0.08, "conduction_offset_eV": -0.66, "work_of_separation_J_per_m2": 0.33, "shortest_distance_across_A": 3.16, "interface_dipole_eV": 0.41, "alignment": "between types I and II, as the two valence edges are nearly level"}, "standard_errors": {}, "definitions": {"valence_offset_eV": "The film's valence edge less the substrate's.", "conduction_offset_eV": "The film's conduction edge less the substrate's.", "work_of_separation_J_per_m2": "The energy to part the interface into two relaxed slabs, with the film still strained.", "shortest_distance_across_A": "The shortest distance between an atom of the substrate and one of the film.", "interface_dipole_eV": "How far joining raises the film's levels against the substrate's, from where a common vacuum level puts them."}, "search": ["the learned potential PET-MAD, with D3's dispersion, relaxed 32 placings, and has a work of separation of 0.35 J/m² for this one", "As₂Se₃ ends, before relaxing and in one cell of its face, in Se₂, As₂Se at 1.0 Å, As₂Se at 2.2 Å, Se₂ at 3.0 Å", "CdSe ends, before relaxing and in one cell of its face, in CdSe, CdSe at 2.2 Å"], "other_endings": [], "bonding": "shortest distance across 3.16 Å (Cd–Se, the film's atom first); contacts within 1.17 times their covalent radii and 0.7 Å of both atoms' shortest: none", "structure": {"cell_A": [[4.306, 0.0, 0.0], [-0.109, 12.122, 0.0], [0.0, 0.0, 60.48]], "symbols": "Se Se As As Se Se As As Se Se Se Se As As Se Se As As Se Se Se Se As As Se Se As As Se Se Se Se As As Se Se As As Se Se Se Se As As Se Se As As Se Se Cd Se Cd Se Cd Se Cd Se Cd Se Cd Se Cd Se Cd Se Cd Se Cd Se Cd Se Cd Se Cd Se Cd Se Cd Se Cd Se Cd Se Cd Se Cd Se Cd Se Cd Se Cd Se", "substrate_atoms": 50, "positions_from_the_learned_potential_A": [[2.31, 10.37, 6.63], [2.38, 4.96, 6.79], [3.85, 12.05, 7.48], [3.94, 3.3, 7.62], [0.33, 7.64, 7.68], [2.53, 1.57, 8.62], [1.75, 9.35, 8.71], [1.75, 6.02, 8.83], [0.17, 11.0, 9.54], [0.22, 4.33, 9.71], [4.12, 7.92, 11.61], [4.18, 1.18, 11.9], [2.62, 6.2, 12.46], [2.61, 2.86, 12.68], [1.81, 10.65, 12.73], [4.01, 4.59, 13.69], [0.4, 8.92, 13.73], [0.52, 0.13, 13.95], [1.97, 7.25, 14.51], [2.02, 1.86, 14.8], [2.17, 10.26, 16.6], [2.23, 4.88, 16.89], [3.68, 11.99, 17.45], [3.8, 3.2, 17.67], [0.18, 7.53, 17.72], [2.39, 1.47, 18.68], [1.59, 9.26, 18.72], [1.58, 5.93, 18.94], [0.02, 10.94, 19.5], [0.07, 4.2, 19.79], [4.12, 7.92, 21.6], [4.18, 1.18, 21.88], [2.62, 6.2, 22.44], [2.61, 2.86, 22.66], [1.81, 10.65, 22.71], [4.01, 4.59, 23.67], [0.4, 8.92, 23.71], [0.52, 0.13, 23.93], [1.97, 7.25, 24.5], [2.02, 1.86, 24.78], [2.19, 10.37, 26.7], [2.21, 4.88, 26.82], [3.73, 12.02, 27.62], [3.81, 3.25, 27.64], [0.21, 7.6, 27.72], [2.42, 1.54, 28.69], [1.62, 9.26, 28.77], [1.64, 5.99, 28.88], [0.07, 10.91, 29.69], [0.03, 4.35, 29.73], [3.34, 8.87, 53.12], [1.19, 7.64, 53.85], [1.2, 6.3, 51.61], [3.36, 4.77, 51.43], [3.33, 9.3, 49.27], [1.18, 7.77, 49.35], [1.2, 6.31, 47.15], [3.35, 4.78, 47.15], [3.32, 9.34, 44.97], [1.17, 7.81, 44.97], [1.2, 6.31, 42.8], [3.35, 4.78, 42.8], [3.32, 9.34, 40.62], [1.17, 7.81, 40.62], [1.2, 6.31, 38.45], [3.35, 4.78, 38.45], [3.33, 9.3, 36.31], [1.18, 7.78, 36.25], [1.19, 6.38, 33.99], [3.35, 4.84, 34.11], [3.33, 9.13, 32.16], [1.17, 7.73, 31.72], [3.39, 2.8, 53.12], [1.24, 1.58, 53.85], [1.25, 0.24, 51.61], [3.3, 10.83, 51.43], [3.38, 3.24, 49.27], [1.23, 1.71, 49.35], [1.25, 0.25, 47.15], [3.3, 10.84, 47.15], [3.38, 3.28, 44.97], [1.23, 1.75, 44.97], [1.25, 0.25, 42.8], [3.3, 10.84, 42.8], [3.38, 3.28, 40.62], [1.23, 1.75, 40.62], [1.25, 0.25, 38.45], [3.3, 10.84, 38.45], [3.38, 3.3, 36.28], [1.23, 1.76, 36.29], [1.25, 0.23, 34.12], [3.3, 10.81, 34.14], [3.39, 2.9, 32.38], [1.24, 1.57, 31.92]], "relaxed_positions_A": [[2.31, 10.37, 6.63], [2.38, 4.96, 6.79], [3.85, 12.05, 7.48], [3.94, 3.3, 7.62], [0.33, 7.64, 7.68], [2.53, 1.57, 8.62], [1.75, 9.35, 8.71], [1.75, 6.02, 8.83], [0.17, 11.0, 9.54], [0.22, 4.33, 9.71], [4.12, 7.92, 11.61], [4.18, 1.18, 11.9], [2.62, 6.2, 12.46], [2.61, 2.86, 12.68], [1.81, 10.65, 12.73], [4.01, 4.59, 13.69], [0.4, 8.92, 13.73], [0.52, 0.13, 13.95], [1.97, 7.25, 14.51], [2.02, 1.86, 14.8], [2.17, 10.26, 16.6], [2.23, 4.88, 16.89], [3.68, 11.99, 17.45], [3.8, 3.2, 17.67], [0.18, 7.53, 17.72], [2.39, 1.47, 18.68], [1.59, 9.26, 18.72], [1.58, 5.93, 18.94], [0.02, 10.94, 19.5], [0.07, 4.2, 19.79], [4.12, 7.92, 21.6], [4.18, 1.18, 21.88], [2.62, 6.2, 22.44], [2.61, 2.86, 22.66], [1.81, 10.65, 22.71], [4.01, 4.59, 23.67], [0.4, 8.92, 23.71], [0.52, 0.13, 23.93], [1.97, 7.25, 24.5], [2.02, 1.86, 24.78], [2.19, 10.35, 26.68], [2.21, 4.86, 26.82], [3.73, 12.01, 27.6], [3.81, 3.25, 27.65], [0.21, 7.59, 27.67], [2.44, 1.53, 28.71], [1.6, 9.26, 28.75], [1.64, 5.98, 28.87], [0.06, 10.92, 29.67], [0.04, 4.34, 29.73], [3.34, 8.88, 53.12], [1.19, 7.65, 53.85], [1.2, 6.31, 51.6], [3.36, 4.78, 51.43], [3.33, 9.31, 49.27], [1.18, 7.78, 49.35], [1.2, 6.32, 47.15], [3.35, 4.79, 47.14], [3.32, 9.35, 44.97], [1.17, 7.82, 44.97], [1.2, 6.32, 42.8], [3.35, 4.79, 42.8], [3.32, 9.35, 40.62], [1.17, 7.82, 40.62], [1.2, 6.32, 38.45], [3.35, 4.79, 38.45], [3.33, 9.3, 36.32], [1.17, 7.78, 36.24], [1.19, 6.38, 33.98], [3.35, 4.85, 34.1], [3.32, 9.12, 32.18], [1.17, 7.74, 31.7], [3.4, 2.81, 53.12], [1.24, 1.59, 53.85], [1.26, 0.25, 51.6], [3.3, 10.84, 51.43], [3.38, 3.25, 49.27], [1.23, 1.72, 49.35], [1.25, 0.26, 47.15], [3.3, 10.86, 47.14], [3.38, 3.29, 44.97], [1.23, 1.76, 44.97], [1.25, 0.26, 42.8], [3.3, 10.86, 42.8], [3.38, 3.29, 40.62], [1.23, 1.76, 40.62], [1.25, 0.26, 38.45], [3.3, 10.86, 38.45], [3.38, 3.31, 36.27], [1.23, 1.77, 36.29], [1.25, 0.24, 34.13], [3.29, 10.81, 34.15], [3.38, 2.9, 32.37], [1.23, 1.57, 31.92]], "largest_force_eV_per_A": 0.016}, "run_times": ["structure search with the learned potential PET-MAD and D3 (94 atoms): 104 s on 16 vCPUs (Intel Xeon).", "r²SCAN+rVV10 potentials and edges of a bulk crystal in our DFT code, 2 runs (2 to 20 atoms): 6 to 7 s each on 16 vCPUs (AMD EPYC, Intel Xeon).", "HSE06 band edges of a bulk crystal in our DFT code, 2 runs (2 to 20 atoms): 11 to 35 s each on 16 vCPUs (AMD EPYC, Intel Xeon).", "r²SCAN+rVV10 relaxation of a slab in our DFT code, 3 runs (44 to 94 atoms): 41 to 260 s each on 16 vCPUs (AMD EPYC).", "r²SCAN+rVV10 single point of a slab in our DFT code, 3 runs (44 to 94 atoms): 27 to 130 s each on 16 vCPUs (AMD EPYC)."]}